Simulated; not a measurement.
{"material": "YSi", "structure_type": "CrB type", "space_group": "Cmcm (63)", "method": "Plane-wave PAW DFT, on a perfect, fully ordered crystal. r²SCAN, PBEsol and RPBE each relaxed it at 0 K within its space group, and searched its primitive cell for a lower electronic or magnetic state. Each keeps its own lattice. The main method is r²SCAN, whose lattice and moments any further method takes, with no such search. Spin–orbit coupling is left out unless it's named. The values are thermal means at 295 K over the interpolated bands' Fermi surface, of both spins. ρλ is the resistivity times the mean free path if every state has the same path, and at equal specularity and reflection a lower one usually means that walls and grain boundaries cost less. Its mean is that of the mean conductivity. The ballistic conductance is per area of the named plane. Sheets are counted in the double-zone scheme where the space group sticks bands together. A separate HSE06 run did search for a lower state, and the doubts give its result. These values have no lab check of their own.", "conventional_cell_by_method": {"r²SCAN": {"a_A": 4.2848, "b_A": 10.5619, "c_A": 3.841}, "PBEsol": {"a_A": 4.2325, "b_A": 10.4592, "c_A": 3.8065}, "RPBE": {"a_A": 4.3102, "b_A": 10.6399, "c_A": 3.8672}}, "primitive_cell_in_r²SCAN": {"vectors_A": [[2.1424, -5.2809, 0.0], [2.1424, 5.2809, 0.0], [0.0, 0.0, 3.841]], "fractional_sites": [["Y", 0.1404, 0.8596, 0.75], ["Y", 0.8596, 0.1404, 0.25], ["Si", 0.4244, 0.5756, 0.75], ["Si", 0.5756, 0.4244, 0.25]]}, "by_method": {"r²SCAN": {"rho_lambda_1e-16_ohm_m2": {"along a": 58.8, "along b": 33.3, "along c": 8.2, "mean": 17.8}, "ballistic_conductance_1e15_S_m2": {"(001)": 0.693, "(100)": 0.189, "(010)": 0.282, "(110)": 0.208, "(101)": 0.534, "(011)": 0.656, "(111)": 0.518, "mean over all planes": 0.422}, "area_of_both_spins_per_A2": 17.2, "mean_speed_1e5_m_s": 5.2, "states_per_eV_and_atom": 0.476}, "PBEsol": {"rho_lambda_1e-16_ohm_m2": {"along a": 54.1, "along b": 31.1, "along c": 7.95, "mean": 17.0}, "ballistic_conductance_1e15_S_m2": {"(001)": 0.718, "(100)": 0.2, "(010)": 0.301, "(110)": 0.22, "(101)": 0.554, "(011)": 0.68, "(111)": 0.538, "mean over all planes": 0.441}, "area_of_both_spins_per_A2": 18.0, "mean_speed_1e5_m_s": 4.82, "states_per_eV_and_atom": 0.526}, "RPBE": {"rho_lambda_1e-16_ohm_m2": {"along a": 57.0, "along b": 33.3, "along c": 8.26, "mean": 17.8}, "ballistic_conductance_1e15_S_m2": {"(001)": 0.689, "(100)": 0.192, "(010)": 0.283, "(110)": 0.21, "(101)": 0.532, "(011)": 0.653, "(111)": 0.516, "mean over all planes": 0.422}, "area_of_both_spins_per_A2": 17.2, "mean_speed_1e5_m_s": 4.77, "states_per_eV_and_atom": 0.53}, "r²SCAN with spin–orbit coupling": {"rho_lambda_1e-16_ohm_m2": {"along a": 58.6, "along b": 33.4, "along c": 8.21, "mean": 17.8}, "ballistic_conductance_1e15_S_m2": {"(001)": 0.693, "(100)": 0.189, "(010)": 0.282, "(110)": 0.208, "(101)": 0.534, "(011)": 0.656, "(111)": 0.518, "mean over all planes": 0.422}, "area_of_both_spins_per_A2": 17.2, "mean_speed_1e5_m_s": 5.2, "states_per_eV_and_atom": 0.476}, "LAK": {"rho_lambda_1e-16_ohm_m2": {"along a": 59.2, "along b": 33.7, "along c": 8.25, "mean": 17.9}, "ballistic_conductance_1e15_S_m2": {"(001)": 0.689, "(100)": 0.189, "(010)": 0.28, "(110)": 0.208, "(101)": 0.53, "(011)": 0.653, "(111)": 0.514, "mean over all planes": 0.419}, "area_of_both_spins_per_A2": 17.1, "mean_speed_1e5_m_s": 5.4, "states_per_eV_and_atom": 0.453}, "TASK": {"rho_lambda_1e-16_ohm_m2": {"along a": 64.4, "along b": 35.4, "along c": 8.27, "mean": 18.2}, "ballistic_conductance_1e15_S_m2": {"(001)": 0.683, "(100)": 0.179, "(010)": 0.269, "(110)": 0.198, "(101)": 0.525, "(011)": 0.647, "(111)": 0.508, "mean over all planes": 0.412}, "area_of_both_spins_per_A2": 16.8, "mean_speed_1e5_m_s": 5.73, "states_per_eV_and_atom": 0.419}, "HSE06": {"rho_lambda_1e-16_ohm_m2": {"along a": 56.6, "along b": 33.9, "along c": 8.18, "mean": 17.7}, "ballistic_conductance_1e15_S_m2": {"(001)": 0.695, "(100)": 0.194, "(010)": 0.28, "(110)": 0.212, "(101)": 0.536, "(011)": 0.658, "(111)": 0.52, "mean over all planes": 0.423}, "area_of_both_spins_per_A2": 17.3, "mean_speed_1e5_m_s": 5.99, "states_per_eV_and_atom": 0.409}}, "mean_rho_lambda": {"range_across_methods_as_percent_of_their_mean": 6.8, "over_copper's_in_the_same_functional": {"r²SCAN": 2.7, "PBEsol": 2.61, "RPBE": 2.57, "r²SCAN with spin–orbit coupling": 2.7, "LAK": 2.71, "TASK": 2.77, "HSE06": 2.69}}, "sheets_in_r²SCAN_at_0_K_with_at_least_1_percent_of_the_area": [{"copies": 1, "form": "open", "percent_of_the_area": 50.0, "mean_speed_1e5_m_s": 5.71}, {"copies": 2, "form": "open", "percent_of_the_area": 50.0, "mean_speed_1e5_m_s": 4.67}], "percent_of_the_projected_states_within_0.1_eV_of_the_Fermi_level_in_r²SCAN": {"Y s": 2, "Y p": 3, "Y d": 77, "Si s": 1, "Si p": 16, "Si d": 2}, "notes_on_the_results": {"doubts": ["In HSE06 the program warned of a possible lower state, with a gap or unpaired spins, though true metals can get that warning too. A search of the primitive cell found none."]}, "run_times": ["r²SCAN relaxation of the crystal, with a search for lower electronic states, in the DFT code (4 atoms): 88 s on 16 vCPUs (AMD EPYC).", "PBEsol relaxation of the crystal, with a search for lower electronic states, in the DFT code (4 atoms): 52 s on 32 vCPUs (AMD EPYC).", "RPBE relaxation of the crystal, with a search for lower electronic states, in the DFT code (4 atoms): 53 s on 32 vCPUs (AMD EPYC).", "r²SCAN Fermi surface, in the DFT code (4 atoms): 17 s on 16 vCPUs (AMD EPYC).", "PBEsol Fermi surface, in the DFT code (4 atoms): 13 s on 16 vCPUs (AMD EPYC).", "RPBE Fermi surface, in the DFT code (4 atoms): 12 s on 16 vCPUs (AMD EPYC).", "r²SCAN with spin–orbit coupling Fermi surface, in the DFT code (4 atoms): 34 s on 16 vCPUs (AMD EPYC).", "LAK Fermi surface, in the DFT code (4 atoms): 13 s on 16 vCPUs (AMD EPYC).", "TASK Fermi surface, in the DFT code (4 atoms): 19 s on 16 vCPUs (Intel Xeon).", "HSE06 Fermi surface, in the DFT code (4 atoms): 28 s on 16 vCPUs (AMD EPYC).", "HSE06 Fermi surface after a search for lower electronic states, in the DFT code (4 atoms): 88 s on 16 vCPUs (AMD EPYC)."]}